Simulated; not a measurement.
{"reaction": "SiH2Cl2 + O → SiHCl2 + OH", "what": "Abstraction in the gas: O takes H from Si.", "about": "One reaction of two uncharged molecules in the gas. The first is a precursor for atomic layer or chemical vapour deposition, a fragment of one or the product of its earlier exchanges, and the other a co-reactant, etchant, by-product or radical that it may meet. Such reactions run where doses overlap, and are only analogues of those on a surface. The reaction was listed by rule, so the same pair may react faster in another way, and its molecules may never have been made. Each is taken as a monomer, though some, such as BH3 and many of Al's, dimerise. Formulas show which atoms are joined, and no multiple bonds.", "method": {"program": "PySCF 2.15.1, in Gaussian basis sets with density fitting. Elements beyond Kr have scalar-relativistic core potentials, and lighter ones no relativity.", "search": "The learned potential OrbMol-v2 searched each molecule's shapes, conformers and spins. It sought the path from random guesses with the bonds half made, and by drawing the free molecules together, and followed each saddle down on both sides. Isomers of one complex are taken to interconvert freely.", "structures": "The lowest few forms of each molecule and the lowest path's saddles were relaxed in ωB97X-D3(BJ), in def2-TZVP with def2-SVP on C and H. So were that path's intermediates, and the reactants' complex and the deepest one where the potential binds them by over 34 kJ/mol, in one whole spin. That functional also gave the harmonic vibrations (by finite differences), the dipoles, the Mayer bond orders and the Hirshfeld charges, whose free atoms are spherical, spin-restricted Hartree–Fock ones.", "energies": "Single points on those structures in def2-TZVPD, with no counterpoise correction. ωB97M-V is the main method, and each molecule has the spin that is lowest in it. Open shells are unrestricted, and so is a singlet saddle, pair's complex or molecule with a partly filled d shell, where ωB97X-D3(BJ) finds that lower. Those states were tested for stability only in that functional, from which the others start. The d⁰ molecules of Cr, Ru and Os were tested too, unless a doubt says otherwise, but are taken as open shells only where all four functionals prefer that by 8 kJ/mol or more, since exact exchange favours it. Other singlet molecules are restricted and untested. r²SCAN has no exact exchange, and usually puts barriers too low. Spin–orbit coupling is left out, but for the levels of free O, OH and halogen atoms, which are from separate first-order PBE0 runs in our DFT code.", "CCSD(T)": "On restricted Hartree–Fock orbitals with a frozen core, in def2-TZVPP, plus MP2's change on going to def2-QZVPP. It isn't extrapolated to a complete basis. Transition metals' outer s and p shells, and the d shells of Ga to Br and In to I, are correlated in these valence bases with no counterpoise correction, which overbinds their saddles and complexes (by up to 26 kJ/mol, or 39%, in a few tests in MP2).", "thermal_terms": "Ideal gases at 1 bar, of rigid rotors with unscaled harmonic vibrations, each in one conformer. The entropy of modes under about 100 cm⁻¹ is damped by Grimme's formula. All the methods share these terms.", "rates": "Transition-state theory from the free reactants over each saddle, with Eckart's tunnelling. That is in series with their meeting, as hard spheres 5 Å across, and with the products' parting, by detailed balance with such a meeting (or for a single product, with its falling apart at kT/h). They're forward rates, in the limit of high pressure, with any complex in a steady state. An error of 10 kJ/mol changes one eightfold at 300 °C. The shared entropies' error can be tenfold too, and isn't in the spread."}, "known_errors": ["Against measurements on small molecules, ωB97M-V missed three of our five marks. Its reaction enthalpies are off by 7 kJ/mol on average (8%) in 27 cases with no transition metal, which passed, and by 20 (24%) in 14 with one, which missed. Its 16 rates of abstraction are off threefold on average, which passed. Its 12 other rates are off twentyfold, and their changes between like cases by 106%, which missed. The worst are its only two of transition metals: Ti(NMe2)4 with NH3 is ten million times too slow, for no known reason, and Fe(CO)4 with H2, which changes spin, 20,000 times too fast. Its 20 activation energies are off by 7 kJ/mol (42%), which missed. In that order CCSD(T), which lacks that Ti case, is off by 6%, 16%, elevenfold, eightfold and 21%. Four more cases have no calculated rate. Nearly all the rates are of silanes and germanes, and none is of Mo, W, Ru, Rh or Ir, nor of an exchange between centres, a silylation, an addition to an oxo or a transfer of O.", "In 47 random cases with a rate, most of them small, a separate search from other random starts gave one over ten times higher in 1 (2%), by 300,000 times, and over ten times lower in 2.", "DFT refines only the potential's lowest saddle for a stage, unless that fails. "], "molecules": {"SiH2Cl2": {"spin": "singlet", "reacting_bonds": ["Si–H 1.47 Å, order 0.94"], "charges_e": ["Si +0.35"], "dipole_D": 1.23, "symmetry_number": 2}, "O": {"spin": "triplet", "dipole_D": 0.0, "symmetry_number": 1}, "SiHCl2": {"spin": "doublet", "dipole_D": 1.08, "symmetry_number": 1}, "OH": {"spin": "doublet", "reacting_bonds": ["O–H 0.98 Å, order 0.99"], "charges_e": ["O -0.17"], "dipole_D": 1.75, "symmetry_number": 1}}, "reaction_enthalpy_at_298_K_kJ_mol": {"ωB97M-V": -43.9, "PW6B95-D3(BJ)": -50.7, "PBE0-D3(BJ)": -59.2, "r²SCAN-D4": -70.7, "CCSD(T)": -38.7, "range": "32.0 kJ/mol, 61% of their mean size", "signs": "agree"}, "of_which_zero_point_kJ_mol": -2.9, "reaction_entropy_at_298_K_J_mol_K": 32.3, "ωB97M-V_reaction_free_energy_at_1_bar_kJ_mol": {"100 °C": -55.9, "200 °C": -59.2, "300 °C": -62.5, "400 °C": -65.7}, "paths": [{"whole_spin": "triplet", "tries": 192, "path": "The lowest found. A lower one may exist.", "stages": [{"saddle_between": "the reactants' complex and the products' complex, by descents in DFT", "imaginary_mode_cm-1": "648i", "enthalpy_over_the_free_reactants_at_298_K_kJ_mol": {"ωB97M-V": 3.3, "PW6B95-D3(BJ)": -7.7, "PBE0-D3(BJ)": -13.9, "r²SCAN-D4": -28.6, "CCSD(T)": 18.6, "range": "47.2 kJ/mol, 327% of their mean size", "signs": "differ"}, "of_which_zero_point_kJ_mol": -9.8, "entropy_at_298_K_J_mol_K": -100.6, "parting": ["Si–H 1.57 Å, order 0.70"], "forming": ["O–H 1.40 Å, order 0.30"], "charge_on_the_first_reactants_atoms_e": 0.1, "spin_on_them": 0.38, "structure_Å": "Cl 0.00 0.00 0.00; Si -1.09 1.62 -0.54; H -0.34 2.43 -1.52; H -1.39 2.45 0.76; Cl -2.87 1.06 -1.34; O -1.66 3.17 1.93"}], "lowest_complexes_found": [{"what": "the reactants' complex", "enthalpy_over_the_free_reactants_at_298_K_kJ_mol": {"ωB97M-V": -6.3, "PW6B95-D3(BJ)": -7.3, "PBE0-D3(BJ)": -6.5, "r²SCAN-D4": -10.0, "range": "3.7 kJ/mol, of values near zero", "signs": "agree"}, "entropy_at_298_K_J_mol_K": -93.3, "parting": ["Si–H 1.47 Å, order 0.94"], "forming": ["O–H 3.00 Å, order 0.00"], "charge_on_the_first_reactants_atoms_e": -0.04, "spin_on_them": 0.04}]}], "rates": {"°C": [100, 200, 300, 400], "log10_rate_constant_cm3_per_molecule_and_s": {"ωB97M-V": [-12.1, -11.9, -11.8, -11.7], "PW6B95-D3(BJ)": [-10.7, -10.8, -10.9, -10.9], "PBE0-D3(BJ)": [-9.9, -10.2, -10.3, -10.4], "r²SCAN-D4": [-9.2, -9.3, -9.4, -9.5], "CCSD(T)": [-14.2, -13.6, -13.2, -12.9], "range": [5.0, 4.3, 3.8, 3.4]}, "ωB97M-V_log10_chance_per_collision": [-2.9, -2.8, -2.7, -2.6], "ωB97M-V_limited_at_300_°C_by": "a saddle", "ωB97M-V_tunnelling_factor_at_the_highest_saddle": [1.3, 1.2, 1.1, 1.1]}, "run_times": ["search over shapes, conformers and spins, with the learned potential OrbMol-v2, 3 runs (2 to 5 atoms): 9 to 14 s each on 4 vCPUs (AMD EPYC, Intel Xeon).", "ωB97X-D3(BJ) relaxations and vibrations, and single points in four functionals, in PySCF, 4 runs (1 to 5 atoms): 5 to 81 s each on 4 vCPUs (AMD EPYC).", "search for a reaction's path, with the learned potential OrbMol-v2, 2 runs (6 atoms): 123 to 156 s each on 16 vCPUs (AMD EPYC).", "ωB97X-D3(BJ) saddle search and vibrations, and single points in four functionals, in PySCF (6 atoms): 556 s on 8 vCPUs (AMD EPYC).", "ωB97X-D3(BJ) relaxation of a complex, its vibrations, and single points in four functionals, in PySCF (6 atoms): 214 s on 8 vCPUs (AMD EPYC).", "CCSD(T) in a triple-zeta basis, and MP2 in that and a quadruple-zeta one, in PySCF (6 atoms): 469 s on 8 vCPUs (AMD EPYC).", "CCSD(T) in a triple-zeta basis, and MP2 in that and a quadruple-zeta one, in PySCF, 4 runs (1 to 5 atoms): 5 to 118 s each on 4 vCPUs (AMD EPYC)."]}